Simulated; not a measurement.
{"formula": "FeVTe4", "space_group": "Pmn2_1", "property": "orbital make-up of the electronic states", "method": {"name": "r²SCAN+rVV10, with Löwdin's projections of the states", "program": "our DFT code", "known_error": "In our tests on 61 crystals, our DFT code and VASP agreed within 0.05 eV on a centre and 1 point on a share nine times in ten, but another choice of orbitals often changes a share by 10 to 60% of itself, and typically moves a centre by 0.1 eV, or by 0.3 for an early metal's d and 0.7 for a metal's p."}, "notes": ["Our DFT code projects the states on free atoms' orbitals, made orthogonal by Löwdin's method, and our own script averages over energy, so counts and shares are approximate.", "A shell's centre is the mean energy of the middle 80% of its filled states, over all its element's atoms, and its marks are the means around their 10% and 90% points. Its count includes its share of the bonds, so a formally empty shell has one too.", "Energies are from the Fermi level, and states are counted down to −12 eV, or −17 for V 3d, Te 5s and Te 5p. A shell may have gaps between its marks, so its centre is a mean and needn't be a level. Weight in a distant band can pull a mark far out, and the centre too.", "Densities of states are of both spins, and are converged to about 5%, except beside narrow peaks and in dips. Those at the Fermi level are averaged over about 0.1 eV, so beside a steep edge they take in its tail.", "The rest of the states lies in shells that aren't named, such as most elements' outer s, or in no orbital, as between the atoms. Most metals' empty p shells aren't projected on, so their neighbours' counts and shares take in part of that weight.", "These states are calculated without spin–orbit coupling, which would split Te 5p.", "The remaining notes are on the crystal's structure and ground state.", "r²SCAN+rVV10 can give a metal moments that are too large, or that the real one lacks, and can choose the wrong order."], "structure": {"cell": {"a": 3.658, "b": 12.541, "c": 13.038}, "sites": [["Fe", "2a", 0, 0.0384, 0], ["Fe", "2a", 0, 0.2604, 0.4899], ["V", "2a", 0, 0.5436, 0.003], ["V", "2a", 0, 0.7646, 0.494], ["Te", "2a", 0, 0.0705, 0.3941], ["Te", "2a", 0, 0.175, 0.8542], ["Te", "2a", 0, 0.3487, 0.1073], ["Te", "2a", 0, 0.3933, 0.6405], ["Te", "2a", 0, 0.5694, 0.392], ["Te", "2a", 0, 0.6857, 0.8558], ["Te", "2a", 0, 0.8479, 0.0929], ["Te", "2a", 0, 0.9125, 0.6378]], "relaxed_in": "r²SCAN+rVV10", "starting_structure": "a guess, made by putting other elements into a known structure and scaling its cell"}, "values": {"filled_shells": {"Fe 3d": {"electrons_per_atom": 6.7, "centre_eV": -2.99, "lower_mark_eV": -4.7, "upper_mark_eV": -0.9}, "V 3d": {"electrons_per_atom": 3.9, "centre_eV": -1.87, "lower_mark_eV": -4.6, "upper_mark_eV": -0.6}, "Te 5s": {"electrons_per_atom": 1.9, "centre_eV": -11.5, "lower_mark_eV": -12.7, "upper_mark_eV": -7.8}, "Te 5p": {"electrons_per_atom": 4.3, "centre_eV": -3.18, "lower_mark_eV": -5.5, "upper_mark_eV": -1.0}}, "states_at_the_fermi_level_per_eV_per_atom": 0.38, "mean_states_per_eV_per_atom_in_ranges_from_the_fermi_level": {"−1.5 to 0 eV": 0.67, "−0.3 to 0 eV": 0.38, "0 to 0.3 eV": 0.7, "0 to 1.5 eV": 0.78}, "shares_at_the_fermi_level_percent": {"Te 5p": 47, "V 3d": 30, "Fe 3d": 18, "Te 5s": 1, "the rest": 3}, "states_at_the_fermi_level_per_eV_per_atom_of_its_element": {"Fe 3d": 0.42, "V 3d": 0.69, "Te 5s": 0.007, "Te 5p": 0.27}}, "ground_state": {"method": "r²SCAN+rVV10", "program": "our DFT code", "energy_above_hull_meV_per_atom": 71, "magnetic_order": "ferrimagnetic"}, "notes_on_the_results": {"notes": ["Within 1.5 eV of the Fermi level the density of states, per eV and atom and averaged over about 0.1 eV, is highest (1.19) at −0.90 eV. Within 1.5 eV of the Fermi level it is lowest (0.33) at −0.10 eV."]}, "run_times": {"this_property": ["Our DFT code, r²SCAN+rVV10 single point with density of states (24 atoms, 90 k-points, 540-point k-mesh for the density of states, spin-polarised): 22 min on 16 vCPUs (Intel Xeon)."]}}